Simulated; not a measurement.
{"material": "Fm-3m Co₂FeAl(100) on Fm-3m CaS(100)", "family": "metals on semiconductors and insulators", "design": {"substrate": "CaS", "film": "Co2FeAl", "fit": 1}, "method": "One abrupt interface between two stoichiometric slabs in vacuum, at 0 K, with the film strained to the substrate. Indices are on the axes of each space group's standard setting. Each crystal was relaxed beforehand in r²SCAN+rVV10 in VASP. The learned potential PET-MAD ranked its faces and endings, and with D3 chose the arrangement, and but for magnetic metals and some other magnets set the film's thinning and inner displacements and each slab's far face, which DFT holds as they are. r²SCAN+rVV10 in our DFT code (PAW, 480 eV, dipole correction) relaxed up to 6 Å on each side of the interface, and the same atoms of each slab alone, for up to three pairs of endings. The values are those of the pair with the highest work of separation less the cost of its two cuts, which is the potential's less what the bare slabs gain in DFT. Band edges are those of the unstrained bulk crystals in HSE06, plus any spin–orbit shift from r²SCAN in VASP, lined up by the atoms' potentials in each slab's middle, and followed to the interface along any field there.", "check_against_measurements": {"summary": "The barriers were compared with published measurements on 249 pairs, whatever face was measured and with a pair's two barriers related by its measured gap, and were 0.45 eV off for electrons and 0.53 for holes (root mean square), with the largest misses on wide gaps. Their differences between two substrates under one metal beat predicting none, though for electrons only narrowly without the gaps of over 5 eV, but those between two metals on one substrate didn't: they were 0.44 eV off against 0.38, though 70% of those measured at 0.2 eV or more had the right sign. The works were compared with those of 62 pairs, mostly from liquid drops on ceramics or glass and then raised by 28% (the median by which the solid metals' calculated surface energies exceed their liquids' measured surface tensions), and were 0.76 J/m² too high on average, most of all on nitrides, SiC and diamond, and their differences were worse than predicting none (1.04 against 0.54 J/m²). The dipole is unchecked. Where two metals' barriers were calculated to differ by 0.65 eV or more, the measured difference was typically a third of that, so a ranking of metals is the calculation's, and may not hold in real contacts. The 25 electron barriers that were calculated at 0.6 eV or less, with 1.5 eV or more for holes, were 0.5 eV too low on average. About a fifth of the library was added after this comparison: most of its magnets, ordered alloys and semimetals, every crystal of over 24 atoms, and those with Pr, Nd or a noble gas. Eleven electron barriers with those metals, seven of them Cr's, were then 0.77 eV off, or 0.43 without Cr on BN, which was 2.2 eV too low. Three more were stopped unfinished.", "properties": {"electron barrier": {"bar": "missed, with an error in a change of substrate of 0.63 eV, against a bar of 0.40 and 1.31 for predicting no change", "least_change_taken_as_resolved": "0.65 eV"}, "hole barrier": {"bar": "missed, with an error in a change of substrate of 0.80 eV, against a bar of 0.40 and 1.71 for predicting no change", "least_change_taken_as_resolved": "0.8 eV"}}, "failed": {"a barrier's change between two metals on one substrate": "an error of 0.44 eV, against a bar of 0.40 and 0.38 for predicting no change", "work of separation": "an error in a change of 1.04 J/m², against a bar of 0.45 and 0.54 for predicting no change"}}, "known_limit": "Against measurements of liquid metals on crystals with a gap, this method's works of separation did worse than predicting no change. They are those of ideal, clean faces, and can be many times the measured ones, above all on diamond, SiC and nitrides. Our DFT code often warns that a k-mesh, which is shifted off Γ, lacks the crystal's symmetry. For 107 bulk crystals with that warning, the HSE06 gaps were within 0.1 eV of VASP's. Its effect on the slabs is untested.", "warnings": ["Nothing tests how far the two crystals would react in time, or whether this interface could be grown. Other faces, endings or oxygen contents can give very different values."], "substrate": {"formula": "CaS", "space_group": "Fm-3m", "lattice_lengths_A": [5.684, 5.684, 5.684], "face": "(100)", "cells_in_the_ending": 1, "outer_planes_before_relaxing": "CaS, CaS at 2.8 Å", "on_the_relaxed_bare_face": "each element's outermost atom lies at a depth of 0.0 Å for S and 0.1 Å for Ca", "hse06_gap_eV": 3.4, "r2scan_rvv10_gap_without_spin_orbit_coupling_eV": 2.75, "spin_orbit_coupling_included": false, "bare_ionisation_energy_eV": 5.46, "bare_electron_affinity_eV": 2.06}, "film": {"formula": "Co2FeAl", "space_group": "Fm-3m", "lattice_lengths_A": [5.644, 5.644, 5.644], "face": "(100)", "cells_in_the_ending": 1, "outer_planes_before_relaxing": "Co₂, FeAl at 1.4 Å, Co₂ at 2.8 Å", "on_the_relaxed_bare_face": "each element's outermost atom lies at a depth of 0.0 Å for Co, 1.5 Å for Al and 1.5 Å for Fe", "note": "The lattice lengths are the unstrained crystal's, and the bare levels the strained film's.", "bare_work_function_eV": 4.2}, "fit": "1 cell of Co₂FeAl(100) on 1 of CaS(100), with [01-1] along [011], in 16.2 Å² and 34 atoms; the film is strained by +0.7% and +0.7% in the plane and −0.8% along its normal", "values": {"electron_barrier_eV": 0.63, "hole_barrier_eV": 2.77, "work_of_separation_J_per_m2": 1.23, "shortest_distance_across_A": 2.49, "interface_dipole_eV": 1.51}, "standard_errors": {}, "definitions": {"electron_barrier_eV": "The substrate's conduction edge less the Fermi level.", "hole_barrier_eV": "The Fermi level less the substrate's valence edge.", "work_of_separation_J_per_m2": "The energy to part the interface into two relaxed slabs, with the film still strained.", "shortest_distance_across_A": "The shortest distance between an atom of the substrate and one of the film.", "interface_dipole_eV": "How far joining raises the film's levels against the substrate's, from where a common vacuum level puts them."}, "search": ["the learned potential PET-MAD, with D3's dispersion, relaxed 32 placings of 2 pairs of endings, and has a work of separation of 1.37 J/m² for this one", "CaS ends, before relaxing and in one cell of its face, in CaS, CaS at 2.8 Å", "Co₂FeAl ends, before relaxing and in one cell of its face, in Co₂, FeAl at 1.4 Å, Co₂ at 2.8 Å", "the potential has no spin, and was given Ni in place of Co and Cr in place of Fe", "in the search, ferromagnetic Co₂FeAl kept its bulk's structure throughout"], "other_endings": ["in the same DFT with Co₂FeAl ending in FeAl, Co₂ at 1.4 Å, FeAl at 2.8 Å, which ranks 0.47 J/m² behind: electron barrier 0.59 eV, hole barrier 2.80 eV, dipole +1.33 eV and work of separation 0.73 J/m², with a bare work function of 3.98 eV for Co₂FeAl and Fe–S nearest across (its joined cell's furthest atom, of Fe, moved 0.11 Å)"], "bonding": "shortest distance across 2.49 Å (Co–S, the film's atom first); contacts within 1.17 times their covalent radii and 0.7 Å of both atoms' shortest: Co–S 12.4 per nm² at 2.49 Å, Co–Ca 12.4 per nm² at 2.85 Å", "structure": {"cell_A": [[4.019, 0.0, 0.0], [0.0, 4.019, 0.0], [0.0, 0.0, 46.08]], "symbols": "Ca S Ca S Ca S Ca S Ca S Ca S Ca S Fe Al Co Co Fe Al Co Co Fe Al Co Co Fe Al Co Co Fe Al Co Co", "substrate_atoms": 14, "positions_from_the_learned_potential_A": [[0.0, 4.02, 7.21], [2.01, 2.01, 7.12], [2.01, 2.01, 9.96], [0.0, 4.02, 10.0], [0.0, 0.0, 12.82], [2.01, 2.01, 12.82], [2.01, 2.01, 15.66], [0.0, 0.0, 15.66], [0.0, 0.0, 18.51], [2.01, 2.01, 18.51], [2.03, 2.03, 21.34], [0.02, 0.02, 21.33], [3.98, 4.0, 24.07], [2.03, 2.04, 24.32], [1.3, 1.32, 38.96], [3.31, 3.33, 38.96], [1.3, 3.33, 37.56], [3.31, 1.32, 37.56], [3.31, 3.33, 36.16], [1.3, 1.32, 36.16], [3.31, 1.32, 34.76], [1.3, 3.33, 34.76], [1.3, 1.32, 33.36], [3.31, 3.33, 33.36], [1.3, 3.33, 31.96], [3.31, 1.32, 31.96], [3.31, 3.33, 30.56], [1.3, 1.32, 30.56], [3.31, 1.32, 29.16], [1.3, 3.33, 29.16], [1.3, 1.32, 27.76], [3.31, 3.33, 27.76], [1.3, 3.33, 26.36], [3.31, 1.32, 26.36]], "relaxed_positions_A": [[0.0, 4.02, 7.21], [2.01, 2.01, 7.12], [2.01, 2.01, 9.96], [0.0, 4.02, 10.0], [0.0, 0.0, 12.82], [2.01, 2.01, 12.82], [2.01, 2.01, 15.66], [0.0, 0.0, 15.66], [0.0, 0.0, 18.51], [2.01, 2.01, 18.51], [2.03, 2.02, 21.35], [0.02, 0.01, 21.33], [4.04, 4.04, 24.13], [2.04, 2.03, 24.24], [1.03, 1.02, 39.07], [3.04, 3.03, 39.07], [1.03, 3.03, 37.67], [3.04, 1.02, 37.67], [3.04, 3.03, 36.27], [1.03, 1.02, 36.27], [3.04, 1.02, 34.87], [1.03, 3.03, 34.87], [1.03, 1.02, 33.47], [3.04, 3.03, 33.47], [1.03, 3.03, 32.07], [3.04, 1.02, 32.07], [3.04, 3.04, 30.66], [1.02, 1.01, 30.67], [3.01, 1.04, 29.25], [1.05, 3.01, 29.25], [0.98, 0.97, 27.85], [3.11, 3.11, 27.86], [1.19, 2.85, 26.44], [2.86, 1.19, 26.43]], "largest_force_eV_per_A": 0.079}, "run_times": ["structure search with the learned potential PET-MAD and D3 (34 atoms): 95 s on 16 vCPUs (AMD EPYC).", "r²SCAN+rVV10 potentials and edges of a bulk crystal in our DFT code (2 atoms): 4 s on 16 vCPUs (AMD EPYC).", "HSE06 band edges of a bulk crystal in our DFT code (2 atoms): 10 s on 16 vCPUs (Intel Xeon).", "r²SCAN+rVV10 relaxation of a slab in our DFT code, 5 runs (14 to 34 atoms): 34 to 416 s each on 16 vCPUs (AMD EPYC, Intel Xeon).", "r²SCAN+rVV10 single point of a slab in our DFT code, 5 runs (14 to 34 atoms): 29 to 133 s each on 16 vCPUs (AMD EPYC)."]}